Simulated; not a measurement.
{"formula": "RaSrAl4O8", "space_group": "Imm2", "property": "Bader charges", "method": {"name": "r²SCAN, with Bader's analysis of the density", "program": "our DFT code", "known_error": "In our tests on over 100 crystals, our DFT code's and VASP's mean charges of an element differed by 0.01 e in the median, and by about 0.3 e at most, in perchlorates, where our DFT code's match a calculation with all the electrons."}, "notes": ["A Bader charge is not an oxidation state: in a salt it's usually smaller, and in an alloy it also counts how the atoms share the space.", "Our own script averages the atoms' charges, and gives any maximum of the density on a bond between two like atoms of a non-metal or metalloid to those atoms.", "The values leave out spin–orbit coupling.", "The remaining notes are on the crystal's structure and ground state.", "Nearly all the compounds of Ra from which the hull is built are copies of like elements' compounds, so a missing competing phase is likelier than usual.", "The gap in r²SCAN is typically 20 to 30% too narrow, by our tests."], "values": {"mean_charges_e": {"Ra": 1.67, "Sr": 1.65, "Al": 2.56, "O": -1.69}, "mean_basin_volumes_Å3": {"Ra": 28.5, "Sr": 16.7, "Al": 3.5, "O": 17.2}}, "structure": {"cell": {"a": 8.423, "b": 9.19, "c": 5.089}, "sites": [["Ra", "2a", 0, 0, 0], ["Sr", "2b", 0, 0.5, 0.4458], ["Al", "8e", 0.2013, 0.3327, 0.9634], ["O", "4c", 0.2173, 0, 0.5655], ["O", "4d", 0, 0.329, 0.05], ["O", "8e", 0.2141, 0.3194, 0.6187]], "relaxed_in": "r²SCAN", "starting_structure": "a guess, made by putting other elements into another crystal's structure, with its cell estimated from like compounds, by learned potentials and a fit to DFT's volumes"}, "ground_state": {"method": "r²SCAN", "program": "our DFT code", "energy_above_hull_meV_per_atom": 0, "magnetic_order": "none"}, "run_times": {"this_property": ["Our DFT code, r²SCAN single point with Bader charges (14 atoms, 256 k-points): 19 s on 4 vCPUs (AMD EPYC)."]}}